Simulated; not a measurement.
{"formula": "CaCm(PO4)2", "space_group": "P-1", "property": "plasma frequency and Fermi velocity", "method": {"name": "r²SCAN", "program": "The DFT code and BoltzTraP2 26.3.1", "known_error": "In our tests on 28 metals, its plasma frequencies missed the measured ones by 13% in the median and were mostly too high, most of all in the magnets Fe and FeSn, at 1.7 and 2.6 times the measured."}, "notes": ["BoltzTraP2 interpolated the bands from 1010 irreducible k-points. The sums over the Fermi surface are at 300 K, without spin–orbit coupling. The plasma frequency is Drude's, unscreened. All electrons are taken to have one mean free path λ, which isn't calculated. Correlations that make electrons heavier are left out.", "In reality an actinide's 5f bands are much changed by spin–orbit coupling and by correlation, which are left out, so these figures are only a rough guide wherever those bands reach the Fermi level.", "These are the figures of the magnetic order that is given, and can change much with that order.", "The remaining notes are on the crystal's structure and ground state.", "Nearly all the compounds of Cm from which the hull is built are copies of like elements' compounds, so a missing competing phase is likelier than usual.", "A partly filled 5f shell has several states in r²SCAN, and a calculation can end in one that is up to 0.1 eV per atom above the lowest, with another gap and another ranking of the magnetic orders.", "The ground state's moments on curium are the spins alone, without the orbital moments that spin–orbit coupling brings. The real moments on curium, and their order, may be quite different, or they may vanish.", "r²SCAN can choose the wrong magnetic order in a metal."], "values": {"plasma_frequency_eV": 0.73, "rms_fermi_velocity_1e5_m_per_s": 0.77, "resistivity_times_mean_free_path_1e-16_ohm_m2": 76.4, "lowest_plasma_frequency_eV": 0.59, "highest_plasma_frequency_eV": 0.9, "resistivity_times_mean_free_path_along_best_axis_1e-16_ohm_m2": 54.9, "resistivity_times_mean_free_path_along_worst_axis_1e-16_ohm_m2": 106, "spin_polarisation_of_current_percent": 100}, "structure": {"cell": {"a": 6.385, "b": 6.643, "c": 6.898, "alpha": 88.9, "beta": 88.74, "gamma": 76.45}, "sites": [["Ca", "2i", 0.0887, 0.2218, 0.1482], ["Cm", "2i", 0.3913, 0.2748, 0.6645], ["P", "2i", 0.1157, 0.6964, 0.3403], ["P", "2i", 0.3916, 0.8012, 0.8347], ["O", "2i", -0.0054, 0.3872, 0.8256], ["O", "2i", 0.0607, 0.2434, 0.5019], ["O", "2i", 0.2014, 0.9811, 0.8866], ["O", "2i", 0.22, 0.8751, 0.2804], ["O", "2i", 0.2946, 0.6165, 0.7969], ["O", "2i", 0.3148, 0.532, 0.4088], ["O", "2i", 0.4359, 0.25, 0.0091], ["O", "2i", 0.5019, 0.1231, 0.3477]], "relaxed_in": "r²SCAN", "starting_structure": "a guess, made by putting other elements into another crystal's structure, with its cell estimated from like compounds, by learned potentials and a fit to DFT's volumes"}, "ground_state": {"method": "r²SCAN", "program": "dft", "energy_above_hull_meV_per_atom": 80, "magnetic_order": "ferromagnetic"}, "notes_on_the_results": {"notes": ["The plasma frequency is 0.90 eV at 14° from b, 0.68 at 16° from the normal to the bc plane and 0.59 at 17° from c, with a root mean square of 0.73.", "The resistivity times λ is 54.9 × 10⁻¹⁶ Ω m² at 15° from b, 86.0 at 6° from the normal to the bc plane and 106 at 13° from c, with a harmonic mean of 76.4.", "The mean plasma frequency is 0.73 eV for the majority spin and 0.00 eV for the minority spin, which add in squares. In these sums the two spins have 0.42 and 0.00 states per eV and atom. With one relaxation time, the current's spin polarisation is 100%, in favour of the majority spin.", "The remaining notes are on the crystal's structure and ground state.", "The ground state's Fermi level lies about 0.2 eV below a gap of about 3.7 eV, with 2 holes between them for every 24 atoms. r²SCAN puts the filled 5f levels of curium too high and the empty ones too low, which can close a gap, and then makes its magnetic order unreliable. Such salts are usually insulators, so the real crystal may well have a gap."]}, "run_times": {"this_property": ["r²SCAN single point with band energies, 7 runs (24 atoms, 384 k-points, spin-polarised): from 6.3 min (bands at 336 k-points) to 8.6 min (bands at 320 k-points) on 16 vCPUs (Intel Xeon), summing to 50 min.", "BoltzTraP2, band interpolation and Boltzmann transport, 3 runs (24 atoms, 12 bands): from 4 s (362 irreducible k-points) to 6 s (1,010 irreducible k-points) on 4 vCPUs (Intel Xeon), summing to 15 s.", "Together these used 13 vCPU-hours."]}}